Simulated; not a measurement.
{"property": "how strain changes a point defect's energies", "host": "zinc-blende GaP", "formula": "GaP", "defect": "Cd on a site of Ga paired with Mg on a site of Ga", "symbol": "Cd_Ga–Mg_Ga", "method": "Plane-wave PAW DFT, in a supercell of 256 sites with one k-point away from Γ, Gaussian smearing of 0.01 eV and no symmetry, at 0 K and without vibrations, dispersion or spin–orbit coupling. Each charge starts from its own lowest site, structure and spin, which a search of many sites, rebonded shapes and random moves had found in r²SCAN and HSE06, without strain and with an older build. HSE06 relaxed the atoms to 0.005 eV/Å without strain, and to 0.01 at each strain of the series. DD-r²SCAN and r²SCAN each moved the atoms again, without strain. Each method has its own lattice and elastic constants, and its cutoff's middle is 390 eV in HSE06, 450 eV in DD-r²SCAN and 450 eV in r²SCAN. DD-r²SCAN is a dielectric-dependent global hybrid on r²SCAN, whose 10.7% of exact exchange is the inverse of r²SCAN's optical permittivity. G₀W₀ gives only the slope of the host's gap, on r²SCAN's orbitals and lattice and among 6×6×6 k-points. Each relaxed cell was searched for lower electronic states, with an open shell's net spin held. A strained one starts from the unstrained structure and magnetic order, so another form may come lower under strain. Dipoles come from the stress less the perfect supercell's, averaged over the defect's own symmetry. Charged formation energies have Kumagai and Oba's correction, with r²SCAN's static permittivity and its slope in the strain. Their dipoles take the band edge's own slope, in place of the program's estimated offset.", "known_error": "Against measurements, and as a share of their mean size, HSE06 missed the volumes of 12 dopants in Si, Ge, GaAs and diamond by 20% on average, the pressure shifts of 16 levels in Si, Ge, GaAs and InP by 19%, and the traceless dipoles of 6 defects in Si and diamond by 26%, with every clear sign right. Most of those levels' shifts are largely the band's own. No other host was checked, and so no oxide or nitride.", "definitions": "Strain and stress are positive in tension. The conventional cell's a lies along x and its b in the plane of x and y, and tensors are listed as xx, yy, zz, yz, xz and xy. The elastic dipole is minus the formation energy's slope in the strain, with the atoms' chemical potentials fixed. The relaxation volume is that energy's slope in the pressure, where 1 Å³ is 6.24 meV/GPa. It's the crystal's change of volume at a fixed number of sites. An atom's listed neighbours are only its nearest, and may leave out bonds that are over about a tenth longer. A charged defect's values depend on where its electrons go, and have the Fermi level tied to the valence band's top unless they name the conduction band. Where a strain splits either edge, dipoles and slopes take its mean, while the series takes the highest valence state and the lowest conduction one. Under biaxial strain the crystal is a film on the named plane with a free face, and under uniaxial stress a bar along the named direction with free sides, both by linear elasticity. Slopes are for the printed orientation under each equivalent plane or direction. The series takes at each sign the one that lowers the energy most, as if the defect could turn. Each charge is oriented and turned by itself, so the difference of two charges' printed slopes needn't be a level's.", "notes": ["At the charge -2: In the search this pair lay above its separated parts at every Fermi level, so it isn't bound, and would last only while they can't move.", "At some strains the program doubted the state or energy of the charge 0 (replaced_spins, started_without_orbitals)."], "host_crystal": {"space_group": "F-43m", "a_b_c_Å": {"HSE06": [5.465, 5.465, 5.465], "DD-r²SCAN": [5.444, 5.444, 5.444], "r²SCAN": [5.452, 5.452, 5.452]}, "volume_per_atom_Å3": {"HSE06": 20.4, "DD-r²SCAN": 20.17, "r²SCAN": 20.26}, "bulk_modulus_GPa": {"HSE06": 88, "DD-r²SCAN": 91, "r²SCAN": 88}, "elastic_constants_in_HSE06_GPa": {"C11": 142, "C12": 61, "C44": 72}, "band_gap_eV": {"HSE06": 2.27, "DD-r²SCAN": 2.35, "r²SCAN": 1.85}, "gap_under_pressure_meV_per_GPa": {"HSE06": -20.1, "DD-r²SCAN": -17.8, "r²SCAN": -19.1, "G₀W₀": -13.3}, "dipole_to_add_per_unit_charge_for_the_conduction_band_in_HSE06_eV": [-1.8, -1.8, -1.8, 0.0, 0.0, 0.0]}, "states": [{"charge": 0, "net_spin_μB": 0, "structure_in_HSE06": {"point_group_within_0.04_Å": "m", "in_words": "One Cd has 4 P at 2.48 to 2.55 Å, and lies on a site of Ga, which in the perfect crystal has 4 neighbours at a mean 2.37 Å. One Mg has 4 P at 2.45 to 2.51 Å, and lies on a site of Ga, which in the perfect crystal has 4 neighbours at a mean 2.37 Å.", "nearest_atoms_Å": ["Cd 1.34 0.00 1.34", "Mg -1.34 0.00 -1.34", "P -2.79 1.38 0.07", "P 0.07 1.38 -2.79", "P 2.80 1.40 -0.10", "P -0.10 1.40 2.80", "P -0.01 -1.66 -0.01", "P -2.76 -1.50 -2.76", "P 2.77 -1.54 2.77"]}, "Bader_charges_and_volumes_in_HSE06": "Cd +0.57 e and 20.6 Å³; Mg +1.58 e and 6.6 Å³; the perfect host's Ga +0.97 e and 14.6 Å³; the perfect host's P -0.97 e and 26.2 Å³", "elastic_dipole_eV": {"HSE06": [6.7, 12.3, 6.7, 0.4, -7.5, 0.4], "DD-r²SCAN": [7.1, 12.7, 7.1, 0.5, -7.7, 0.5], "r²SCAN": [7.0, 12.1, 7.0, 0.5, -7.4, 0.5]}, "relaxation_volume_Å3": {"HSE06": 15.7, "DD-r²SCAN": 15.9, "r²SCAN": 16.0}, "slopes_of_the_formation_energy": {"meV_per_%_of_biaxial_strain": {"(0 0 1), (1 0 0)": {"HSE06": -133, "DD-r²SCAN": -137, "r²SCAN": -132}, "(0 1 0)": {"HSE06": -29, "DD-r²SCAN": -34, "r²SCAN": -38}}, "meV_per_%_of_strain_under_uniaxial_stress": {"[1 1 0], [0 1 1]": {"HSE06": -70, "DD-r²SCAN": -72, "r²SCAN": -70}, "[1 -1 0], [0 1 -1]": {"HSE06": -60, "DD-r²SCAN": -62, "r²SCAN": -59}, "[1 0 -1]": {"HSE06": -91, "DD-r²SCAN": -95, "r²SCAN": -94}, "[1 0 1]": {"HSE06": 63, "DD-r²SCAN": 62, "r²SCAN": 57}}}}, {"charge": -1, "net_spin_μB": 1, "structure_in_HSE06": {"point_group_within_0.04_Å": "m", "in_words": "One Mg has 4 P at 2.45 to 2.50 Å, and lies on a site of Ga, which in the perfect crystal has 4 neighbours at a mean 2.37 Å. One Cd has 4 P at 2.48 to 2.54 Å, and lies on a site of Ga, which in the perfect crystal has 4 neighbours at a mean 2.37 Å. The largest moments, in μB, are 0.33 on P and 0.12 on P.", "nearest_atoms_Å": ["Mg -1.35 0.00 -1.35", "Cd 1.35 0.00 1.35", "P 0.07 1.38 -2.80", "P -2.80 1.38 0.07", "P -0.11 1.40 2.80", "P 2.80 1.40 -0.11", "P -2.76 -1.50 -2.76", "P -0.01 -1.66 -0.01", "P 2.77 -1.54 2.77"]}, "Bader_charges_and_volumes_in_HSE06": "Mg +1.59 e and 6.6 Å³; Cd +0.58 e and 20.6 Å³", "elastic_dipole_eV": {"HSE06": [7.5, 11.3, 7.5, -0.2, -4.3, -0.2], "DD-r²SCAN": [7.9, 11.7, 7.9, -0.1, -4.4, -0.1], "r²SCAN": [7.6, 11.1, 7.6, 0.1, -4.2, 0.1]}, "relaxation_volume_Å3": {"HSE06": 16.0, "DD-r²SCAN": 16.2, "r²SCAN": 16.0}, "relaxation_volume_with_the_Fermi_level_at_the_conduction_band_Å3": {"HSE06": 19.2, "DD-r²SCAN": 19.0, "r²SCAN": 19.0}, "slopes_of_the_formation_energy": {"meV_per_%_of_biaxial_strain": {"(0 0 1), (1 0 0)": {"HSE06": -124, "DD-r²SCAN": -129, "r²SCAN": -123}, "(0 1 0)": {"HSE06": -52, "DD-r²SCAN": -57, "r²SCAN": -57}}, "meV_per_%_of_strain_under_uniaxial_stress": {"[1 1 0], [0 1 1]": {"HSE06": -59, "DD-r²SCAN": -62, "r²SCAN": -61}, "[1 -1 0], [0 1 -1]": {"HSE06": -62, "DD-r²SCAN": -64, "r²SCAN": -59}, "[1 0 -1]": {"HSE06": -70, "DD-r²SCAN": -73, "r²SCAN": -71}, "[1 0 1]": {"HSE06": 19, "DD-r²SCAN": 17, "r²SCAN": 15}}}}, {"charge": -2, "net_spin_μB": 0, "structure_in_HSE06": {"point_group_within_0.04_Å": "m", "in_words": "One Mg has 4 P at 2.43 to 2.47 Å, and lies on a site of Ga, which in the perfect crystal has 4 neighbours at a mean 2.37 Å. One Cd has 4 P at 2.48 to 2.51 Å, and lies on a site of Ga, which in the perfect crystal has 4 neighbours at a mean 2.37 Å.", "nearest_atoms_Å": ["Mg 1.36 -0.01 -1.36", "Cd -1.36 0.01 1.36", "P 0.03 1.51 -0.03", "P 2.79 1.41 -2.79", "P -0.07 -1.44 -2.77", "P 2.77 -1.44 0.08", "P 0.07 -1.46 2.81", "P -2.83 1.43 2.83", "P -2.81 -1.46 -0.07"]}, "Bader_charges_and_volumes_in_HSE06": "Mg +1.59 e and 6.4 Å³; Cd +0.59 e and 20.3 Å³", "elastic_dipole_eV": {"HSE06": [8.6, 9.7, 8.6, 0.1, 0.5, -0.1], "DD-r²SCAN": [9.1, 10.2, 9.1, 0.1, 0.5, -0.1], "r²SCAN": [8.6, 9.8, 8.6, 0.1, 0.5, -0.1]}, "relaxation_volume_Å3": {"HSE06": 16.3, "DD-r²SCAN": 16.7, "r²SCAN": 16.5}, "relaxation_volume_with_the_Fermi_level_at_the_conduction_band_Å3": {"HSE06": 22.8, "DD-r²SCAN": 22.4, "r²SCAN": 22.6}, "slopes_of_the_formation_energy": {"meV_per_%_of_biaxial_strain": {"(0 0 1), (1 0 0)": {"HSE06": -109, "DD-r²SCAN": -115, "r²SCAN": -111}, "(0 1 0)": {"HSE06": -89, "DD-r²SCAN": -94, "r²SCAN": -90}}, "meV_per_%_of_strain_under_uniaxial_stress": {"[1 1 0], [0 1 -1]": {"HSE06": -53, "DD-r²SCAN": -56, "r²SCAN": -54}, "[1 -1 0], [0 1 1]": {"HSE06": -54, "DD-r²SCAN": -57, "r²SCAN": -55}, "[1 0 -1]": {"HSE06": -38, "DD-r²SCAN": -41, "r²SCAN": -39}, "[1 0 1]": {"HSE06": -48, "DD-r²SCAN": -51, "r²SCAN": -49}}}}], "levels": [{"transition": "(0/-1)", "above_the_valence_band_eV": {"HSE06": 0.02, "DD-r²SCAN": 0.1, "r²SCAN": 0.02}, "growth_of_its_distance_from_the_valence_band_meV_per_GPa": {"HSE06": 1, "DD-r²SCAN": 2, "r²SCAN": 0}, "growth_of_its_distance_from_the_conduction_band_meV_per_GPa": {"HSE06": -22, "DD-r²SCAN": -20, "r²SCAN": -19}}, {"transition": "(-1/-2)", "above_the_valence_band_eV": {"HSE06": 0.49, "DD-r²SCAN": 0.55, "r²SCAN": 0.38}, "growth_of_its_distance_from_the_valence_band_meV_per_GPa": {"HSE06": 2, "DD-r²SCAN": 3, "r²SCAN": 3}, "growth_of_its_distance_from_the_conduction_band_meV_per_GPa": {"HSE06": -23, "DD-r²SCAN": -21, "r²SCAN": -22}}], "agreement_of_the_methods": "Each of the defect's volumes and slopes has 3 methods. Of the 25 that aren't close to zero, they agree on every sign, and their range is a median 5% of the largest size. They agree on the order of the charges' volumes.", "series_in_HSE06": {"hydrostatic_pressure": {"volume_change_%": [-1.5, 0.0, 1.5], "pressure_GPa": [1.36, 0.0, -1.27], "band_gap_eV": [2.246, 2.271, 2.295], "charge_0": {"change_in_formation_energy_meV": [130, 0, -128], "mean_distance_from_Cd_to_its_4_nearest_P_Å": [2.497, 2.51, 2.523], "mean_distance_from_Mg_to_its_4_nearest_P_Å": [2.468, 2.483, 2.497]}, "charge_-1": {"change_in_formation_energy_meV": [133, 0, -132], "mean_distance_from_Mg_to_its_4_nearest_P_Å": [2.464, 2.478, 2.492], "mean_distance_from_Cd_to_its_4_nearest_P_Å": [2.497, 2.511, 2.524]}, "charge_-2": {"change_in_formation_energy_meV": [137, 0, -136], "mean_distance_from_Mg_to_its_4_nearest_P_Å": [2.447, 2.461, 2.474], "mean_distance_from_Cd_to_its_4_nearest_P_Å": [2.488, 2.501, 2.513]}, "(0/-1)_above_the_valence_band_eV": [0.025, 0.022, 0.019], "(-1/-2)_above_the_valence_band_eV": [0.498, 0.494, 0.49]}, "biaxial_strain_on_(0 0 1)_unless_another_is_named": {"strain_%": [-2.0, -1.0, 0.0, 1.0, 2.0], "stress_GPa": [-3.21, -1.55, 0.0, 1.46, 2.82], "volume_change_per_unit_strain": 1.14, "band_gap_eV": [2.046, 2.16, 2.271, 2.114, 1.959], "rise_of_the_valence_top_beyond_its_mean_slope_meV": [81, 38, 0, 71, 139], "what_spin–orbit_coupling_would_add_to_that_rise_meV": [0, 0, 0, -18, -24], "charge_0": {"plane": ["(0 1 0)", "(0 1 0)", null, "(0 0 1)", "(0 0 1)"], "change_in_formation_energy_meV": [3, 14, 0, -162, -351], "mean_distance_from_Cd_to_its_4_nearest_P_Å": [2.494, 2.502, 2.51, 2.52, 2.53], "mean_distance_from_Mg_to_its_4_nearest_P_Å": [2.462, 2.472, 2.483, 2.492, 2.501]}, "charge_-1": {"plane": ["(0 1 0)", "(0 1 0)", null, "(0 0 1)", "(0 0 1)"], "change_in_formation_energy_meV": [-4, 7, 0, -202, -413], "mean_distance_from_Mg_to_its_4_nearest_P_Å": [2.459, 2.468, 2.478, 2.489, 2.5], "mean_distance_from_Cd_to_its_4_nearest_P_Å": [2.493, 2.502, 2.511, 2.521, 2.531]}, "charge_-2": {"plane": ["(0 1 0)", "(0 1 0)", null, "(0 0 1)", "(0 0 1)"], "change_in_formation_energy_meV": [1, 9, 0, -255, -510], "mean_distance_from_Mg_to_its_4_nearest_P_Å": [2.442, 2.451, 2.461, 2.472, 2.483], "mean_distance_from_Cd_to_its_4_nearest_P_Å": [2.485, 2.493, 2.501, 2.511, 2.522]}, "(0/-1)_above_the_valence_band_eV": [0.015, 0.015, 0.022, -0.019, -0.04], "notes": ["At +1% and +2%, (0/-1) lies in the valence band, so the charge 0 isn't stable in the gap there, though the supercell holds it."], "(-1/-2)_above_the_valence_band_eV": [0.5, 0.496, 0.494, 0.441, 0.397]}, "uniaxial_stress_along_[1 1 0]_unless_another_is_named": {"strain_%": [-1.0, 0.0, 1.0], "stress_GPa": [-1.5, 0.0, 1.44], "volume_change_per_unit_strain": 0.56, "band_gap_eV": [2.175, 2.271, 2.183], "rise_of_the_valence_top_beyond_its_mean_slope_meV": [60, 0, 34], "what_spin–orbit_coupling_would_add_to_that_rise_meV": [-17, 0, -6], "charge_0": {"direction": ["[1 0 1]", null, "[1 0 -1]"], "change_in_formation_energy_meV": [-76, 0, -92], "mean_distance_from_Cd_to_its_4_nearest_P_Å": [2.507, 2.51, 2.515], "mean_distance_from_Mg_to_its_4_nearest_P_Å": [2.478, 2.483, 2.488]}, "charge_-1": {"direction": ["[1 0 1]", null, "[1 0 -1]"], "change_in_formation_energy_meV": [-84, 0, -106], "mean_distance_from_Mg_to_its_4_nearest_P_Å": [2.474, 2.478, 2.483], "mean_distance_from_Cd_to_its_4_nearest_P_Å": [2.507, 2.511, 2.516]}, "charge_-2": {"direction": ["[1 0 -1]", null, "[1 -1 0]"], "change_in_formation_energy_meV": [-84, 0, -124], "mean_distance_from_Mg_to_its_4_nearest_P_Å": [2.457, 2.461, 2.466], "mean_distance_from_Cd_to_its_4_nearest_P_Å": [2.497, 2.501, 2.506]}, "(0/-1)_above_the_valence_band_eV": [0.014, 0.022, 0.008], "(-1/-2)_above_the_valence_band_eV": [0.495, 0.494, 0.475]}}, "run_times": ["HSE06 relaxation and search for lower states of the perfect supercell, in the DFT code (256 atoms): 56 s on one H200.", "HSE06 relaxation and search for lower states, in the DFT code, 3 runs (256 atoms): 70 to 130 s each on one H100.", "HSE06 relaxations and searches for lower states under strain of the perfect supercell, in the DFT code, 5 runs (256 atoms): 92 to 179 s each on one H200.", "HSE06 relaxations and searches for lower states under strain of the perfect supercell, in the DFT code (256 atoms): 179 s on one H100.", "HSE06 relaxations and searches for lower states under strain, in the DFT code, 3 runs (256 atoms): 457 to 1,170 s each on one H100.", "DD-r²SCAN relaxation and search for lower states of the perfect supercell, in the DFT code (256 atoms): 72 s on one H100.", "DD-r²SCAN relaxation and search for lower states, in the DFT code, 3 runs (256 atoms): 87 to 212 s each on one H100.", "r²SCAN relaxation and search for lower states of the perfect supercell, in the DFT code (256 atoms): 176 s on 32 vCPUs (AMD EPYC).", "r²SCAN relaxation and search for lower states, in the DFT code, 3 runs (256 atoms): 282 to 1,098 s each on 32 vCPUs (AMD EPYC 9755)."]}